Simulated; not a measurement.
{"formula": "RbLi2Be2H7", "space_group": "Pnma", "property": "Bader charges", "method": {"name": "r²SCAN, with Bader's analysis of the density", "program": "our DFT code", "known_error": "In our tests on over 100 crystals, our DFT code's and VASP's mean charges of an element differed by 0.01 e in the median, and by about 0.3 e at most, in perchlorates, where our DFT code's match a calculation with all the electrons."}, "notes": ["A Bader charge is not an oxidation state: in a salt it's usually smaller, and in an alloy it also counts how the atoms share the space.", "Our own script averages the atoms' charges, and gives any maximum of the density on a bond between two like atoms of a non-metal or metalloid to those atoms.", "The remaining notes are on the crystal's structure and ground state.", "The gap in r²SCAN is typically 20 to 30% too narrow, by our tests."], "values": {"mean_charges_e": {"Rb": 0.84, "Li": 0.88, "Be": 1.63, "H": -0.84}, "mean_basin_volumes_Å3": {"Rb": 27.4, "Li": 3.7, "Be": 2.2, "H": 13.6}}, "structure": {"cell": {"a": 9.5, "b": 12.078, "c": 4.676}, "sites": [["Rb", "4c", 0.1291, 0.25, 0.2245], ["Li", "8d", 0.1309, 0.5093, 0.6893], ["Be", "8d", 0.1201, 0.6336, 0.2429], ["H", "4c", 0.3535, 0.25, 0.8186], ["H", "8d", 0.006, 0.1018, 0.6147], ["H", "8d", 0.1169, 0.6217, 0.9427], ["H", "8d", 0.2326, 0.5754, 0.3816]], "relaxed_in": "r²SCAN", "starting_structure": "a guess, made by putting other elements into another crystal's structure, and relaxing or resizing it with learned potentials"}, "ground_state": {"method": "r²SCAN", "program": "our DFT code", "energy_above_hull_meV_per_atom": 0, "magnetic_order": "none"}, "notes_on_the_results": {"notes": ["The remaining notes are on the crystal's structure and ground state.", "The crystal's relaxation began in space group Pc with 48 atoms in the primitive cell, and ended within 0.03 Å of the higher symmetry of space group Pnma."]}, "run_times": {"this_property": ["Our DFT code, r²SCAN single point with Bader charges (48 atoms, 72 k-points): 14 s on 16 vCPUs (Intel Xeon)."]}}